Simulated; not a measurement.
{"material": "Pm-3m Pd₃Sn(110) on I-42d CuBSe₂(101)", "family": "metals on semiconductors and insulators", "design": {"substrate": "CuBSe2", "film": "Pd3Sn", "fit": 1}, "method": "One abrupt interface between two stoichiometric slabs in vacuum, at 0 K, with the film strained to the substrate. Indices are on the axes of each space group's standard setting. Each crystal was relaxed beforehand in r²SCAN+rVV10 in VASP. The learned potential PET-MAD ranked its faces and endings, and with D3 chose the arrangement, and but for magnetic metals and some other magnets set the film's thinning and inner displacements and each slab's far face, which DFT holds as they are. r²SCAN+rVV10 in our DFT code (PAW, 480 eV, dipole correction) relaxed up to 6 Å on each side of the interface, and the same atoms of each slab alone, for up to three pairs of endings. The values are those of the pair with the highest work of separation less the cost of its two cuts, which is the potential's less what the bare slabs gain in DFT. Band edges are those of the unstrained bulk crystals in HSE06, plus any spin–orbit shift from r²SCAN in VASP, lined up by the atoms' potentials in each slab's middle, and followed to the interface along any field there.", "check_against_measurements": {"summary": "The barriers were compared with published measurements on 249 pairs, whatever face was measured and with a pair's two barriers related by its measured gap, and were 0.45 eV off for electrons and 0.53 for holes (root mean square), with the largest misses on wide gaps. Their differences between two substrates under one metal beat predicting none, though for electrons only narrowly without the gaps of over 5 eV, but those between two metals on one substrate didn't: they were 0.44 eV off against 0.38, though 70% of those measured at 0.2 eV or more had the right sign. The works were compared with those of 62 pairs, mostly from liquid drops on ceramics or glass and then raised by 28% (the median by which the solid metals' calculated surface energies exceed their liquids' measured surface tensions), and were 0.76 J/m² too high on average, most of all on nitrides, SiC and diamond, and their differences were worse than predicting none (1.04 against 0.54 J/m²). The dipole is unchecked. Where two metals' barriers were calculated to differ by 0.65 eV or more, the measured difference was typically a third of that, so a ranking of metals is the calculation's, and may not hold in real contacts. The 25 electron barriers that were calculated at 0.6 eV or less, with 1.5 eV or more for holes, were 0.5 eV too low on average. About a fifth of the library was added after this comparison: most of its magnets, ordered alloys and semimetals, every crystal of over 24 atoms, and those with Pr, Nd or a noble gas. Eleven electron barriers with those metals, seven of them Cr's, were then 0.77 eV off, or 0.43 without Cr on BN, which was 2.2 eV too low. Three more were stopped unfinished.", "properties": {"electron barrier": {"bar": "missed, with an error in a change of substrate of 0.63 eV, against a bar of 0.40 and 1.31 for predicting no change", "least_change_taken_as_resolved": "0.65 eV"}, "hole barrier": {"bar": "missed, with an error in a change of substrate of 0.80 eV, against a bar of 0.40 and 1.71 for predicting no change", "least_change_taken_as_resolved": "0.8 eV"}}, "failed": {"a barrier's change between two metals on one substrate": "an error of 0.44 eV, against a bar of 0.40 and 0.38 for predicting no change", "work of separation": "an error in a change of 1.04 J/m², against a bar of 0.45 and 0.54 for predicting no change"}}, "known_limit": "Against measurements of liquid metals on crystals with a gap, this method's works of separation did worse than predicting no change. They are those of ideal, clean faces, and can be many times the measured ones, above all on diamond, SiC and nitrides. Our DFT code often warns that a k-mesh, which is shifted off Γ, lacks the crystal's symmetry. For 107 bulk crystals with that warning, the HSE06 gaps were within 0.1 eV of VASP's. Its effect on the slabs is untested.", "warnings": ["Nothing tests how far the two crystals would react in time, or whether this interface could be grown. Other faces, endings or oxygen contents can give very different values."], "caution": "Some of these results are doubtful; see the notes after them.", "substrate": {"formula": "CuBSe2", "space_group": "I-42d", "lattice_lengths_A": [5.273, 5.273, 9.643], "face": "(101)", "cells_in_the_ending": 1, "outer_planes_before_relaxing": "Cu, Se at 0.6 Å, Cu at 1.2 Å, Se at 1.9 Å", "on_the_relaxed_bare_face": "each element's outermost atom lies at a depth of 0.0 Å for Se, 0.3 Å for Cu and 1.9 Å for B", "hse06_gap_eV": 2.34, "r2scan_rvv10_gap_without_spin_orbit_coupling_eV": 1.66, "spin_orbit_coupling_included": true, "bare_ionisation_energy_eV": 5.24, "bare_electron_affinity_eV": 2.89}, "film": {"formula": "Pd3Sn", "space_group": "Pm-3m", "lattice_lengths_A": [3.993, 3.993, 3.993], "face": "(110)", "cells_in_the_ending": 1, "outer_planes_before_relaxing": "Pd₂, PdSn at 1.4 Å, Pd₂ at 2.8 Å", "on_the_relaxed_bare_face": "each element's outermost atom lies at a depth of 0.0 Å for Pd and 1.2 Å for Sn", "note": "The lattice lengths are the unstrained crystal's, and the bare levels the strained film's.", "bare_work_function_eV": 4.36}, "fit": "4 cells of Pd₃Sn(110) on 3 of CuBSe₂(101), with [1-1-2] along [1-3-1], in 86.9 Å² and 176 atoms; the film is strained by −0.9% and −2.7% in the plane and +1.9% along its normal", "values": {"electron_barrier_eV": 1.65, "hole_barrier_eV": 0.69, "work_of_separation_J_per_m2": 1.8, "shortest_distance_across_A": 2.41, "interface_dipole_eV": -0.19}, "standard_errors": {}, "definitions": {"electron_barrier_eV": "The substrate's conduction edge less the Fermi level.", "hole_barrier_eV": "The Fermi level less the substrate's valence edge.", "work_of_separation_J_per_m2": "The energy to part the interface into two relaxed slabs, with the film still strained.", "shortest_distance_across_A": "The shortest distance between an atom of the substrate and one of the film.", "interface_dipole_eV": "How far joining raises the film's levels against the substrate's, from where a common vacuum level puts them."}, "search": ["the learned potential PET-MAD, with D3's dispersion, relaxed 64 placings of 6 pairs of endings, and has a work of separation of 1.96 J/m² for this one", "CuBSe₂ ends, before relaxing and in one cell of its face, in Cu, Se at 0.6 Å, Cu at 1.2 Å, Se at 1.9 Å", "Pd₃Sn ends, before relaxing and in one cell of its face, in Pd₂, PdSn at 1.4 Å, Pd₂ at 2.8 Å"], "other_endings": ["in the same DFT with Pd₃Sn ending in Pd, PdSn at 1.4 Å, Pd₂ at 2.8 Å (the cut goes through a plane of Pd₂, and leaves it partly filled, with Pd), which ranks 0.34 J/m² behind: electron barrier 1.47 eV, hole barrier 0.88 eV, dipole −0.14 eV and work of separation 1.62 J/m², with a bare work function of 4.23 eV for Pd₃Sn and Pd–Cu nearest across (its joined cell's furthest atom, of Cu, moved 1.28 Å; less sure, for a rearranged joined cell)", "in the same DFT with CuBSe₂ ending in Se, B at 0.4 Å, Se at 0.9 Å, B at 1.5 Å, which ranks 0.37 J/m² behind: electron barrier 1.50 eV, hole barrier 0.85 eV, dipole −0.53 eV and work of separation 1.42 J/m², with a bare ionisation energy of 5.74 eV for CuBSe₂ and Pd–B nearest across (its joined cell's furthest atom, of Se, moved 0.44 Å)"], "bonding": "shortest distance across 2.41 Å (Pd–Se, the film's atom first); contacts within 1.17 times their covalent radii and 0.7 Å of both atoms' shortest: Pd–Se 9.2 per nm² at 2.41–2.73 Å, Pd–Cu 23.0 per nm² at 2.48–3.00 Å, Sn–Cu 2.3 per nm² at 2.74–2.90 Å", "structure": {"cell_A": [[7.91, 5.495, 0.0], [-7.91, 5.495, 0.0], [0.0, 0.0, 44.8]], "symbols": "Se B Se B Se Cu Se Cu Se B Se B Se Cu Se Cu Se B Se B Se Cu Se Cu Se B Se B Se Cu Se Cu Se B Se B Se Cu Se Cu Se B Se B Se Cu Se Cu Se B Se B Se Cu Se Cu Se B Se B Se Cu Se Cu Se B Se B Se Cu Se Cu Se B Se B Se Cu Se Cu Se B Se B Se Cu Se Cu Se B Se B Se Cu Se Cu Pd Sn Pd Pd Pd Sn Pd Pd Pd Sn Pd Pd Pd Sn Pd Pd Pd Sn Pd Pd Pd Sn Pd Pd Pd Sn Pd Pd Pd Sn Pd Pd Pd Sn Pd Pd Pd Sn Pd Pd Pd Sn Pd Pd Pd Sn Pd Pd Pd Sn Pd Pd Pd Sn Pd Pd Pd Sn Pd Pd Pd Sn Pd Pd Pd Sn Pd Pd Pd Sn Pd Pd Pd Sn Pd Pd Pd Sn Pd Pd", "substrate_atoms": 96, "positions_from_the_learned_potential_A": [[1.28, 6.02, 6.64], [0.29, 7.49, 7.53], [1.09, 9.31, 7.34], [2.63, 5.41, 8.06], [-1.4, 7.13, 8.46], [2.58, 8.97, 9.19], [-3.71, 5.07, 9.81], [0.0, 6.79, 10.35], [1.32, 8.59, 11.16], [-0.0, 10.15, 11.54], [-1.56, 6.36, 12.11], [2.64, 8.05, 12.69], [-3.96, 4.12, 13.05], [-0.0, 5.93, 13.84], [1.56, 7.62, 14.42], [-0.0, 9.31, 15.0], [-1.32, 5.62, 15.79], [2.64, 7.2, 16.16], [-4.2, 3.39, 16.73], [-5.27, 5.08, 17.31], [1.32, 6.65, 17.68], [-0.0, 8.46, 18.47], [-6.32, 4.66, 19.05], [2.59, 6.31, 19.66], [-1.37, 8.13, 20.32], [-5.22, 4.22, 20.77], [1.06, 5.9, 21.43], [-0.01, 7.68, 21.78], [1.3, 9.19, 22.2], [-2.94, 5.42, 23.54], [-0.94, 7.57, 23.61], [-4.21, 3.6, 24.72], [-3.99, 6.02, 6.64], [-4.98, 7.49, 7.53], [3.73, 3.81, 7.34], [-2.64, 5.41, 8.06], [1.24, 1.63, 8.46], [-2.69, 8.97, 9.19], [6.84, 5.07, 9.81], [-5.27, 6.79, 10.35], [3.95, 3.1, 11.16], [2.63, 4.66, 11.54], [1.08, 0.86, 12.11], [-2.64, 8.05, 12.69], [-1.32, 9.62, 13.05], [-5.27, 5.93, 13.84], [-3.71, 7.62, 14.42], [2.64, 3.82, 15.0], [-6.59, 5.62, 15.79], [-2.64, 7.2, 16.16], [-1.56, 8.89, 16.73], [5.27, 5.08, 17.31], [-3.96, 6.65, 17.68], [2.64, 2.97, 18.47], [4.19, 4.66, 19.06], [-2.71, 6.3, 19.66], [1.23, 2.64, 20.32], [5.27, 4.2, 20.79], [-4.19, 5.88, 21.45], [2.52, 2.07, 21.82], [3.87, 3.6, 22.26], [-0.2, 10.84, 23.44], [1.46, 1.74, 23.54], [-3.36, 7.83, 24.2], [6.56, 6.02, 6.64], [-2.35, 1.99, 7.53], [-1.55, 3.81, 7.34], [-0.01, 10.91, 8.06], [3.87, 7.13, 8.46], [-0.06, 3.47, 9.19], [1.57, 5.07, 9.81], [5.28, 6.79, 10.35], [-1.32, 3.1, 11.16], [-2.64, 4.66, 11.54], [3.71, 6.36, 12.11], [-0.0, 2.55, 12.69], [1.32, 4.12, 13.05], [5.27, 5.93, 13.84], [-1.08, 2.13, 14.42], [-2.64, 3.82, 15.0], [3.96, 5.62, 15.79], [-0.0, 1.7, 16.16], [1.08, 3.39, 16.73], [-0.0, 5.08, 17.31], [-1.32, 1.16, 17.68], [-2.64, 2.97, 18.47], [-1.09, 4.67, 19.04], [-0.07, 0.78, 19.65], [3.96, 8.11, 20.4], [-0.03, 4.24, 20.78], [6.37, 5.85, 21.45], [-2.66, 2.08, 21.93], [-1.41, 3.76, 22.31], [2.51, 5.29, 23.25], [4.38, 7.04, 23.71], [0.38, 3.83, 23.93], [0.44, 2.27, 38.14], [0.44, 5.02, 38.16], [-1.54, 6.38, 36.82], [-1.54, 3.65, 36.82], [0.44, 5.01, 35.36], [0.44, 2.27, 35.36], [-1.54, 3.64, 33.95], [-1.54, 6.39, 33.95], [0.44, 2.27, 32.52], [0.44, 5.01, 32.52], [-1.54, 6.39, 31.08], [-1.54, 3.64, 31.08], [0.45, 5.01, 29.68], [0.45, 2.26, 29.63], [-1.46, 3.64, 28.22], [-1.54, 6.39, 28.32], [0.46, 2.25, 26.7], [0.5, 4.99, 26.66], [-1.56, 6.33, 25.59], [-1.67, 3.64, 25.39], [-3.52, 7.76, 38.14], [4.39, 5.02, 38.16], [2.42, 6.38, 36.82], [2.42, 3.65, 36.82], [4.39, 5.01, 35.36], [-3.52, 7.76, 35.36], [2.42, 3.64, 33.95], [2.42, 6.39, 33.95], [-3.52, 7.76, 32.52], [4.39, 5.01, 32.52], [2.42, 6.39, 31.08], [2.42, 3.64, 31.08], [4.39, 5.03, 29.64], [-3.52, 7.77, 29.65], [2.39, 3.65, 28.22], [2.4, 6.38, 28.26], [-3.52, 7.78, 26.86], [4.36, 5.01, 26.68], [2.35, 6.52, 25.44], [2.49, 3.59, 25.32], [4.39, 7.76, 38.14], [-3.52, 5.02, 38.16], [-5.49, 6.38, 36.82], [2.42, 9.15, 36.82], [-3.52, 5.01, 35.36], [4.39, 7.76, 35.36], [2.42, 9.14, 33.95], [-5.49, 6.39, 33.95], [4.39, 7.76, 32.52], [-3.52, 5.01, 32.52], [-5.49, 6.39, 31.08], [2.42, 9.13, 31.08], [-3.53, 4.99, 29.68], [4.4, 7.76, 29.65], [2.39, 9.15, 28.19], [-5.52, 6.39, 28.21], [4.38, 7.75, 26.92], [-3.47, 4.98, 26.94], [-5.12, 6.04, 25.26], [1.23, 9.03, 24.72], [0.44, 7.76, 38.14], [0.44, 10.51, 38.16], [6.37, 6.38, 36.82], [-1.54, 9.15, 36.82], [0.44, 10.51, 35.36], [0.44, 7.76, 35.36], [-1.54, 9.14, 33.95], [6.37, 6.39, 33.95], [0.44, 7.76, 32.52], [0.44, 10.51, 32.52], [6.37, 6.39, 31.08], [-1.54, 9.13, 31.08], [0.44, 10.5, 29.66], [0.44, 7.77, 29.68], [-1.57, 9.18, 28.23], [6.41, 6.38, 28.21], [0.4, 7.76, 26.94], [0.46, 10.57, 26.71], [6.27, 6.46, 25.33], [-1.5, 9.21, 25.42]], "relaxed_positions_A": [[1.28, 6.02, 6.64], [0.29, 7.49, 7.53], [1.09, 9.31, 7.34], [2.63, 5.41, 8.06], [-1.4, 7.13, 8.46], [2.58, 8.97, 9.19], [-3.71, 5.07, 9.81], [0.0, 6.79, 10.35], [1.32, 8.59, 11.16], [-0.0, 10.15, 11.54], [-1.56, 6.36, 12.11], [2.64, 8.05, 12.69], [-3.96, 4.12, 13.05], [0.0, 5.93, 13.84], [1.56, 7.62, 14.42], [0.0, 9.31, 15.0], [-1.32, 5.62, 15.79], [2.64, 7.2, 16.16], [-4.2, 3.39, 16.73], [-5.27, 5.08, 17.31], [1.32, 6.65, 17.68], [0.0, 8.46, 18.47], [-6.32, 4.65, 19.05], [2.58, 6.3, 19.67], [-1.36, 8.11, 20.33], [-5.19, 4.21, 20.76], [1.05, 5.88, 21.44], [-0.01, 7.68, 21.79], [1.33, 9.2, 22.18], [-3.06, 5.32, 23.6], [-0.81, 7.67, 23.7], [-4.27, 3.51, 24.79], [-3.99, 6.02, 6.64], [-4.98, 7.49, 7.53], [3.73, 3.81, 7.34], [-2.64, 5.41, 8.06], [1.24, 1.63, 8.46], [-2.69, 8.97, 9.19], [6.84, 5.07, 9.81], [-5.27, 6.79, 10.35], [3.95, 3.1, 11.16], [2.63, 4.66, 11.54], [1.08, 0.86, 12.11], [-2.64, 8.05, 12.69], [-1.32, 9.62, 13.05], [-5.27, 5.93, 13.84], [-3.71, 7.62, 14.42], [2.64, 3.82, 15.0], [-6.59, 5.62, 15.79], [-2.64, 7.2, 16.16], [-1.56, 8.89, 16.73], [5.27, 5.08, 17.31], [-3.96, 6.65, 17.68], [2.64, 2.97, 18.47], [4.2, 4.65, 19.06], [-2.71, 6.29, 19.66], [1.24, 2.63, 20.33], [5.28, 4.19, 20.79], [-4.19, 5.87, 21.46], [2.53, 2.08, 21.83], [3.91, 3.58, 22.28], [-0.17, 10.91, 23.43], [1.46, 1.81, 23.58], [-3.36, 7.76, 24.23], [6.56, 6.02, 6.64], [-2.35, 1.99, 7.53], [-1.55, 3.81, 7.34], [-0.01, 10.91, 8.06], [3.87, 7.13, 8.46], [-0.06, 3.47, 9.19], [1.57, 5.07, 9.81], [5.28, 6.79, 10.35], [-1.32, 3.1, 11.16], [-2.64, 4.66, 11.54], [3.71, 6.36, 12.11], [0.0, 2.55, 12.69], [1.32, 4.12, 13.05], [5.27, 5.93, 13.84], [-1.08, 2.13, 14.42], [-2.64, 3.82, 15.0], [3.96, 5.62, 15.79], [0.0, 1.7, 16.16], [1.08, 3.39, 16.73], [0.0, 5.08, 17.31], [-1.32, 1.16, 17.68], [-2.64, 2.97, 18.47], [-1.09, 4.67, 19.04], [-0.06, 0.77, 19.63], [3.97, 8.09, 20.38], [-0.03, 4.22, 20.78], [6.39, 5.84, 21.44], [-2.66, 2.06, 21.92], [-1.41, 3.75, 22.3], [2.55, 5.31, 23.22], [4.39, 7.02, 23.71], [0.38, 3.97, 23.95], [0.42, 2.27, 38.17], [0.42, 5.02, 38.18], [-1.56, 6.38, 36.85], [-1.56, 3.65, 36.85], [0.42, 5.01, 35.39], [0.42, 2.26, 35.38], [-1.56, 3.64, 33.97], [-1.56, 6.39, 33.97], [0.42, 2.26, 32.54], [0.42, 5.01, 32.54], [-1.56, 6.38, 31.1], [-1.56, 3.64, 31.1], [0.43, 5.01, 29.69], [0.43, 2.26, 29.67], [-1.45, 3.63, 28.22], [-1.55, 6.37, 28.31], [0.44, 2.25, 26.69], [0.47, 5.0, 26.67], [-1.6, 6.33, 25.54], [-1.7, 3.64, 25.38], [-3.53, 7.76, 38.17], [4.38, 5.02, 38.18], [2.4, 6.38, 36.85], [2.4, 3.65, 36.85], [4.38, 5.01, 35.39], [-3.53, 7.76, 35.38], [2.4, 3.64, 33.97], [2.4, 6.39, 33.97], [-3.53, 7.76, 32.54], [4.38, 5.01, 32.54], [2.4, 6.38, 31.1], [2.4, 3.64, 31.1], [4.36, 5.02, 29.65], [-3.54, 7.77, 29.69], [2.35, 3.65, 28.21], [2.38, 6.38, 28.26], [-3.54, 7.77, 26.88], [4.32, 5.01, 26.75], [2.33, 6.54, 25.44], [2.49, 3.6, 25.32], [4.38, 7.76, 38.17], [-3.53, 5.02, 38.18], [-5.51, 6.38, 36.85], [2.4, 9.14, 36.85], [-3.53, 5.01, 35.39], [4.38, 7.76, 35.38], [2.4, 9.13, 33.97], [-5.51, 6.39, 33.97], [4.38, 7.76, 32.54], [-3.53, 5.01, 32.54], [-5.51, 6.38, 31.1], [2.4, 9.13, 31.1], [-3.54, 4.99, 29.68], [4.38, 7.75, 29.69], [2.36, 9.17, 28.16], [-5.54, 6.4, 28.22], [4.37, 7.75, 26.96], [-3.46, 4.98, 26.96], [-5.18, 6.03, 25.32], [1.16, 9.08, 24.72], [0.42, 7.76, 38.17], [0.42, 10.51, 38.18], [6.35, 6.38, 36.85], [-1.56, 9.14, 36.85], [0.42, 10.51, 35.39], [0.42, 7.76, 35.38], [-1.56, 9.13, 33.97], [6.35, 6.39, 33.97], [0.42, 7.76, 32.54], [0.42, 10.51, 32.54], [6.35, 6.38, 31.1], [-1.56, 9.13, 31.1], [0.42, 10.5, 29.68], [0.43, 7.77, 29.7], [-1.58, 9.15, 28.27], [6.39, 6.37, 28.22], [0.37, 7.75, 26.94], [0.42, 10.58, 26.77], [6.26, 6.47, 25.35], [-1.58, 9.24, 25.48]], "largest_force_eV_per_A": 0.017}, "notes_on_the_results": {"warnings": ["The joined cell has rearranged, moving an atom of Cu in CuBSe₂ by 1.3 Å and an atom of Pd in Pd₃Sn by 1.4 Å, and another search could end elsewhere.", "The crystals have begun to react or mix, and the values include that. These atoms have lost at least half of their shortest bonds to their own crystal, and are bonded to the other: 1 Cu of CuBSe₂ (from Se to Pd)."]}, "run_times": ["structure search with the learned potential PET-MAD and D3 (176 atoms): 604 s on 16 vCPUs (AMD EPYC).", "r²SCAN+rVV10 potentials and edges of a bulk crystal in our DFT code (8 atoms): 9 s on 16 vCPUs (AMD EPYC).", "HSE06 band edges of a bulk crystal in our DFT code (8 atoms): 15 s on 16 vCPUs (AMD EPYC).", "r²SCAN+rVV10 relaxation of a slab in our DFT code, 7 runs (80 to 176 atoms): 69 to 898 s each on 16 vCPUs (AMD EPYC).", "r²SCAN+rVV10 single point of a slab in our DFT code, 3 runs (176 atoms): 331 to 591 s each on 60 vCPUs (AMD EPYC, Intel Xeon).", "r²SCAN+rVV10 single point of a slab in our DFT code, 4 runs (80 to 96 atoms): 191 to 218 s each on 16 vCPUs (AMD EPYC)."]}